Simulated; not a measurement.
{"formula": "TaNb3(PO4)6", "space_group": "R3", "property": "phonon spectrum", "method": {"name": "harmonic phonons by finite displacements in r²SCAN", "program": "Our DFT code for the forces and phonopy 4.13 for the interpolation, with our own scripts for the force constants and sums", "known_error": "In our tests of r²SCAN, 11 of 136 crystals with a measured structure had an imaginary mode, and in 7 crystals whose lowest mode was at 20i to 73i cm⁻¹, VASP's lay within 9 cm⁻¹ of it."}, "notes": ["The force constants are from frozen waves at 4 distinct wavevectors, on a superlattice that is at least 17 Å across.", "The zone's boundary is listed only where a wave doubles the cell.", "A negative frequency is an imaginary one.", "Wavevectors q are in the reciprocal axes of the conventional cell.", "The values leave out spin–orbit coupling.", "The remaining notes are on the crystal's structure and ground state.", "r²SCAN can choose the wrong magnetic order, or give one to a crystal that really has none."], "caution": "Some of these results are doubtful; see the notes after them.", "values": {"has_imaginary_modes": true, "most_imaginary_frequency_cm-1": -101, "most_imaginary_at": "q = (0, 1/2, 1)", "highest_frequency_cm-1": 1197, "optical_frequencies_at_gamma_cm-1": [-97, -97, 55, 55, 64, 96, 96, 110, 122, 141, 141, 141, 145, 145, 154, 154, 155, 160, 160, 162, 178, 188, 188, 200, 215, 215, 217, 226, 226, 237, 249, 265, 265, 272, 272, 288, 289, 289, 300, 310, 310, 316, 328, 344, 344, 364, 364, 405, 405, 408, 408, 409, 409, 431, 432, 432, 435, 544, 544, 551, 551, 555, 567, 575, 575, 581, 591, 592, 592, 610, 610, 623, 654, 654, 659, 918, 931, 931, 945, 945, 957, 957, 968, 975, 975, 1000, 1010, 1010, 1035, 1035, 1037, 1044, 1079, 1079, 1080, 1082, 1082, 1117, 1197], "frequencies_at_zone_boundary_cm-1": {"q = (0, 1/2, 1)": [-101, -63, 40, 63, 68, 75, 80, 85, 87, 94, 98, 101, 105, 109, 122, 126, 130, 134, 147, 161, 170, 172, 183, 191, 195, 208, 217, 218, 232, 234, 235, 241, 246, 248, 260, 261, 268, 275, 278, 298, 299, 308, 313, 315, 322, 325, 329, 339, 368, 376, 380, 399, 403, 408, 414, 422, 425, 426, 431, 433, 545, 555, 559, 560, 565, 571, 572, 574, 577, 579, 580, 586, 622, 627, 637, 641, 647, 652, 907, 929, 932, 949, 952, 960, 962, 965, 975, 992, 1001, 1004, 1008, 1031, 1036, 1044, 1047, 1079, 1081, 1086, 1087, 1091, 1098, 1195], "q = (1/2, 0, 1/2)": [-100, -84, 14, 41, 43, 66, 79, 83, 85, 92, 95, 110, 116, 120, 133, 143, 147, 150, 170, 171, 176, 185, 188, 194, 201, 206, 209, 217, 219, 220, 232, 237, 241, 247, 250, 258, 261, 267, 276, 278, 296, 298, 304, 310, 315, 322, 333, 338, 371, 374, 393, 402, 404, 404, 415, 418, 426, 427, 429, 433, 545, 548, 559, 563, 567, 568, 569, 572, 580, 583, 585, 588, 626, 629, 635, 635, 652, 656, 906, 934, 938, 942, 948, 956, 964, 971, 972, 986, 996, 1003, 1007, 1034, 1035, 1046, 1048, 1077, 1080, 1082, 1084, 1097, 1100, 1195], "q = (0, 0, 3/2)": [-98, -98, 40, 40, 59, 65, 86, 86, 94, 94, 115, 121, 124, 124, 134, 134, 141, 152, 173, 173, 174, 186, 188, 188, 203, 203, 208, 211, 222, 222, 234, 234, 242, 244, 244, 261, 279, 279, 283, 288, 291, 291, 310, 310, 324, 326, 326, 337, 371, 371, 386, 386, 412, 418, 418, 419, 424, 424, 425, 428, 556, 556, 560, 560, 560, 563, 572, 572, 580, 580, 583, 586, 629, 629, 640, 640, 642, 646, 934, 934, 942, 948, 948, 957, 957, 969, 976, 976, 1009, 1012, 1012, 1031, 1031, 1036, 1041, 1080, 1080, 1082, 1082, 1098, 1100, 1196]}, "dispersion_cm-1": {"(ζ, 0, 0)": {"ζ = 0": [-97, -97, 0, 0, 0, 55, 55, 64, 96, 96, 110, 122, 141, 141, 141, 145, 145, 154, 154, 155, 160, 160, 162, 178, "…", 1079, 1079, 1080, 1083, 1083, 1117, 1197], "ζ = 3/4*": [-90, -81, 38, 46, 50, 67, 73, 80, 89, 96, 104, 116, 118, 124, 131, "…", 1083, 1086, 1090, 1104, 1196], "ζ = 3/2": [-101, -63, 40, 63, 68, 75, 80, 85, 87, 94, 98, 101, 105, 109, 122, "…", 1086, 1087, 1091, 1098, 1195]}, "(ζ, ζ, 0)": {"ζ = 0": [-97, -97, 0, 0, 0, 55, 55, 64, 96, 96, 110, 122, 141, 141, 141, 145, 145, 154, 154, 155, 160, 160, 162, 178, "…", 1079, 1079, 1080, 1083, 1083, 1117, 1197], "ζ = 1/3*": [-101, -75, 31, 50, 58, 65, 72, 75, 83, 91, 95, 102, 106, 122, 127, "…", 1083, 1089, 1094, 1097, 1195], "ζ = 3/8*": [-102, -72, 36, 54, 61, 68, 75, 76, 83, 92, 97, 101, 104, 119, 124, "…", 1083, 1090, 1093, 1096, 1195], "ζ = 1/2": [-101, -63, 40, 63, 68, 75, 80, 85, 87, 94, 98, 101, 105, 109, 122, "…", 1086, 1087, 1091, 1098, 1195]}, "(0, 0, ζ)": {"ζ = 0": [-97, -97, 0, 0, 0, 55, 55, 64, 96, 96, 110, 122, 141, 141, 141, 145, 145, 154, 154, 155, 160, 160, 162, 178, "…", 1079, 1079, 1080, 1083, 1083, 1117, 1197], "ζ = 3/4*": [-96, -95, 34, 42, 49, 64, 66, 70, 94, 102, 108, 121, 123, 125, 140, "…", 1082, 1083, 1086, 1112, 1197], "ζ = 11/8*": [-98, -97, 39, 42, 58, 65, 83, 86, 94, 97, 114, 123, 123, 123, 134, "…", 1082, 1082, 1096, 1102, 1196], "ζ = 3/2": [-98, -98, 40, 40, 59, 65, 86, 86, 94, 94, 115, 121, 124, 124, 134, 134, 141, 152, 173, 173, 174, 186, "…", 1080, 1080, 1082, 1082, 1098, 1100, 1196]}}, "density_of_states": {"bin_width_cm-1": 100, "percent_of_modes": [8, 14, 16, 10, 8, 12, 6, 0, 0, 10, 11, 2], "percent_imaginary": 2.0}, "mean_frequency_cm-1": null, "zero_point_energy_meV_per_atom": null, "vibrational_entropy_J_per_K_mol_atoms": null, "isochoric_heat_capacity_J_per_K_mol_atoms": null}, "structure": {"cell": {"a": 8.785, "c": 21.978}, "sites": [["Ta", "3a", 0, 0, -0.0007], ["Nb", "3a", 0, 0, 0.2169], ["Nb", "3a", 0, 0, 0.4982], ["Nb", "3a", 0, 0, 0.7158], ["P", "9b", -0.0011, 0.2838, 0.1084], ["P", "9b", 0.0038, 0.7177, 0.6067], ["O", "9b", 0.0235, 0.1972, 0.7659], ["O", "9b", 0.0184, 0.19, 0.0522], ["O", "9b", 0.0311, 0.8264, 0.2675], ["O", "9b", 0.0364, 0.8306, 0.5503], ["O", "9b", 0.1573, 0.6821, 0.3299], ["O", "9b", 0.1645, 0.6931, 0.6159], ["O", "9b", 0.1651, 0.4626, 0.1135], ["O", "9b", 0.16, 0.4612, 0.8318]], "relaxed_in": "r²SCAN", "starting_structure": "a guess, made by putting other elements into another crystal's structure, and relaxing or resizing it with learned potentials"}, "ground_state": {"method": "r²SCAN", "program": "our DFT code", "energy_above_hull_meV_per_atom": 0, "magnetic_order": "ferromagnetic"}, "notes_on_the_results": {"notes": ["With so small a gap the electrons are smeared by 0.15 eV, as a metal's are, which can put some of them across it.", "The band gap in r²SCAN is too small for Born charges, so the LO–TO splitting is left out near Γ, and the top of each band of modes may be too low. So may the highest frequency, and any gap between the bands may be too wide or not be real.", "There are imaginary modes at 4 of the 4 wavevectors that were calculated. The lowest calculated mode is 101i cm⁻¹ at q = (0, 1/2, 1). It has 94% of its kinetic energy on O. O moves furthest. So the crystal would distort at 0 K, unless zero-point motion prevents it. Heat can make such a structure stable, which harmonic phonons can't show.", "The sums over the modes don't count as values, since they need every mode to be real. With every imaginary mode, which is 2.0% of all, taken as a real one of the same size, the sums over the zone give a mean frequency of 481 cm⁻¹, a zero-point energy of 89.5 meV per atom, and at 298 K an entropy of 17.5 and a heat capacity of 16.4 J/(K·mol of atoms). The lowest gap in the spectrum runs from 346 to 362 cm⁻¹.", "The forces are those of its calculated ferromagnetic order at 0 K.", "The dispersion's lines are in the reciprocal axes of the conventional cell, and run from Γ up to the wave that doubles the primitive cell. A point with * is interpolated, which is least sure for the lowest branches, and can make a real mode imaginary. A mode with * that lies below the lowest calculated one may be the interpolation's own error. Without the LO–TO splitting, its longitudinal modes may be too low at ζ = 0, and any interpolated point is less sure. Only the lowest and the highest modes are listed, and … stands for the rest.", "The remaining notes are on the crystal's structure and ground state.", "Without a U, the gap in r²SCAN of a compound with moments on an open d shell can be several times too narrow."]}, "run_times": {"this_property": ["Our DFT code, r²SCAN single point, 307 runs (spin-polarised): from 86 s (34 atoms, 128 k-points) to 12 min (68 atoms, 64 k-points) on 16 vCPUs, summing to 28 h.", "phonopy, phonon spectrum and thermal properties from given force constants (34 atoms): 5 s on 4 vCPUs (Intel Xeon).", "phonopy, phonon density of states from given force constants (34 atoms): 2 s on 4 vCPUs (Intel Xeon).", "phonopy, phonon dispersion from given force constants (34 atoms): 1 s on 4 vCPUs (Intel Xeon).", "Together these used 448 vCPU-hours."]}}